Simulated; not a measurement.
{"formula": "Ba2SrB6O12", "space_group": "R-3c", "property": "orbital make-up of the electronic states", "method": {"name": "r²SCAN, with Löwdin's projections of the states", "program": "our DFT code", "known_error": "In our tests on 61 crystals, our DFT code and VASP agreed within 0.05 eV on a centre and 1 point on a share nine times in ten, but another choice of orbitals often changes a share by 10 to 60% of itself, and typically moves a centre by 0.1 eV, or by 0.3 for an early metal's d and 0.7 for a metal's p."}, "notes": ["Our DFT code projects the states on free atoms' orbitals, made orthogonal by Löwdin's method, and our own script averages over energy, so counts and shares are approximate.", "A shell's centre is the mean energy of the middle 80% of its filled states, over all its element's atoms, and its marks are the means around their 10% and 90% points. Its count includes its share of the bonds, so a formally empty shell has one too.", "What a shell has below the lowest energy that is counted, as in the 2s bands of N, O and F, is left out, so its count can be short.", "Energies are from the valence-band top, and states are counted down to −12 eV, or −17 for Ba 5p. A shell may have gaps between its marks, so its centre is a mean and needn't be a level. Weight in a distant band can pull a mark far out, and the centre too.", "The shares of the highest filled and the lowest empty state are means over any states that are degenerate with them. Those within 0.3 eV can differ, since a flatter band nearby can outweigh that state.", "The empty d shells of Ba and Sr are projected on for the shares, and not for the counts.", "The d shells of Ba and Sr are wide enough to take in part of the neighbours' states, so their weight in the filled states can be too high.", "These states are calculated without spin–orbit coupling, which would split Ba 5p.", "The remaining notes are on the crystal's structure and ground state.", "The gap in r²SCAN is typically 20 to 30% too narrow, by our tests."], "caution": "Some of these results are doubtful; see the notes after them.", "structure": {"cell": {"a": 7.206, "c": 37.129}, "sites": [["Ba", "12c", 0, 0, 0.148], ["Sr", "6a", 0, 0, 0.25], ["B", "36f", 0.0398, 0.2146, 0.4599], ["O", "36f", 0.0063, 0.2612, 0.7954], ["O", "36f", 0.0381, 0.2077, 0.5412]], "relaxed_in": "r²SCAN", "starting_structure": "a guess, made by putting other elements into another crystal's structure, and relaxing or resizing it with learned potentials"}, "values": {"filled_shells": {"Ba 5p": {"electrons_per_atom": 5.9, "centre_eV": -9.99, "lower_mark_eV": -10.1, "upper_mark_eV": -9.1}, "B 2p": {"electrons_per_atom": 1.1, "centre_eV": -4.68, "lower_mark_eV": -7.4, "upper_mark_eV": -1.9}, "O 2p": {"electrons_per_atom": 5.0, "centre_eV": -2.63, "lower_mark_eV": -7.0, "upper_mark_eV": -0.6}}, "shares_within_0.3_eV_of_the_valence_band_top_percent": {"O 2p": 93, "Ba 5d": 2, "Sr 4d": 1, "the rest": 3}, "shares_within_0.3_eV_of_the_conduction_band_bottom_percent": {"Ba 5d": 7, "Sr 4d": 6, "O 2p": 2, "B 2p": 2, "the rest": 82}, "shares_of_the_highest_filled_state_percent": {"O 2p": 94, "Sr 4d": 1, "Ba 5d": 1, "the rest": 3}, "shares_of_the_lowest_empty_state_percent": {"Sr 4d": 6, "Ba 5d": 5, "B 2p": 2, "O 2p": 1, "the rest": 86}}, "ground_state": {"method": "r²SCAN", "program": "our DFT code", "energy_above_hull_meV_per_atom": 2, "magnetic_order": "none"}, "notes_on_the_results": {"notes": ["The highest energy at which Ba 5p holds most of the states is −9.84 eV, and the next band begins 2.10 eV above that.", "The rest of the states lies in shells that aren't named, such as most elements' outer s, or in no orbital, as between the atoms. At the conduction-band bottom it is so large that the named shells are a poor description. Most metals' empty p shells aren't projected on, so their neighbours' counts and shares take in part of that weight."]}, "run_times": {"this_property": ["Our DFT code, r²SCAN single point with density of states, 2 runs (42 atoms, 4×4×4 k-mesh, 9×9×9 k-mesh for the density of states): 71 to 74 s each on 16 vCPUs (AMD EPYC).", "Of these, the runs added for the analysis of the shells (methods run: r²SCAN) used 20 vCPU-minutes.", "Of these, the runs added for the analysis of the band edges (methods run: r²SCAN) used 19 vCPU-minutes.", "A calculation may also rest on runs that weren't added for it."]}}